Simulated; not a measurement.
{"film": "amorphous In–Ga oxide (In:Ga = 1:2)", "defect": "two H in an oxygen vacancy", "series": "Pairs of H in oxygen vacancies in amorphous In–Ga oxide (In:Ga = 1:2), from site to site", "method": "Plane-wave PAW DFT in our DFT code, at the one k-point (¼, ¼, ¼) and at the film's own fixed lattice. r²SCAN found the structures, with the middle of a smooth cutoff at 330 eV in the searches and then at 540 eV. HSE06, DD-PBE0 and HISS are single points at those structures, at 510 eV. DD-PBE0 has 1/ε∞ = 0.284 of exact exchange, by the film's calculated ε∞, and HISS is a double range-separated hybrid. An even number of electrons was relaxed without spin, and then tested for a lower magnetic state in r²SCAN, but in the hybrids only at saddles with a narrow gap. \"HSE06, relaxed\" is no single point, but has each structure converged again in HSE06. At each charge DFT relaxed starting structures about the site, and for a full shell that stayed there a learned potential proposed more. The lowest form at the site was taken, which needn't be the lowest in the cell. Where hops were searched, it then settled, step by step, into any lower minimum that it reaches with its electrons kept, either over less than 0.2 eV or, if that minimum is no hop away, by a way no higher than its lowest hop. Values are for the settled form unless they say otherwise. At charge 0 only forms with both H on metals were searched, and others may lie lower. At +2, which was searched less widely, the pair is H₂, or one H on metal with a hydroxyl near it. A hop moves an O or H by over 1.5 Å to another site, or changes what an H is bonded to. It keeps any trapped electrons at every minimum and saddle on its way, and in r²SCAN has a barrier back of at least 0.15 eV. Its barrier is r²SCAN's highest saddle over the start, with no zero-point energy or correction for images. Where it has several, those within 0.1 eV of that one were tested too, and some lower ones, as where its prefactor is large. Its rate adds the waiting time over any of them that lengthens the wait by a quarter or more in some method. An untested one may still be the slowest. A rate is along that one way, and counts no time in any minimum but the start. A hop's end may fall further. A single hop may be undone, so these aren't the activation energies of diffusion. Climbing-image nudged elastic bands (NEBs) ran towards the likeliest neighbouring minima. A saddle was sought at each hump, and any that converged was relaxed down both sides, until saddles, or NEBs with no hump, joined the two ends, or a few rounds had run. The lowest hops found are given, with each sort of end in turn. Rates are from harmonic transition-state theory with quantum modes and no thermal expansion, times Skodje and Truhlar's tunnelling factor for a parabolic barrier. A prefactor is one saddle's rate divided by exp(−barrier/kT), so it includes the zero-point energy, which the barrier leaves out. Every method's rate has r²SCAN's prefactor, in which any other mode within 15 cm⁻¹ of zero counts as 15. The modes are the whole cell's, at the lower cutoff. Structures and charges are r²SCAN's. In, Ga and Zn count as bonded to O within 2.65, 2.35 and 2.5 Å, and to H within 2.45, 2.2 and 2.25. A bond to O is broken or made if it passes that by 0.15 Å on both sides. Coordinates are in Å from the O, the vacant site, the H or the middle of two H.", "film's_making": "The film is modelled by 8 cubic, periodic and stoichiometric cells of 180 atoms, with no surface and no hydrogen of their own. A learned potential cooled each from a melt, at 10 K/ps from 1,900 to 700 K, at no pressure. r²SCAN relaxed the cells to zero pressure, though a cube keeps a shear stress of about 1 GPa, and aged them: it put a vacancy (neutral, and +2) or a proton at each O, or a hydride beside each metal atom, relaxed, undid that and relaxed again, and kept any form that was over 0.04 eV lower with no O–O or metal–metal bond. A wider search can still find lower ones. A sputtered or ALD film isn't made so, and its structure may differ.", "known_errors": "At 34 sites r²SCAN's search was repeated with twice the effort and another seed. Of their 50 lowest barriers, 37 stayed within 0.05 eV. The rest moved by a median of 24%, and three several-fold, mostly as the defect began in another form. At the full cutoff and with opposite finite differences, 12 hops' r²SCAN prefactors moved by 0.08 of a decade (root mean square; 20%), but the harmonic approximation itself wasn't tested. Converged again in cells eight times as large, in r²SCAN at the lower cutoff, 61 barriers moved by 0.10 eV (root mean square; 12% of their mean), and most where the defect rearranges the film widely. Nine more had saddles whose filled level lay over r²SCAN's conduction edge or within 0.3 eV of it, and at least four of those ionised. Even with their electrons kept at the defect, the nine fell by 25% on average (17% in HSE06 at those structures), and two by over 75%. At the same structures, 31 r²SCAN barriers differed in VASP by 0.05 eV (root mean square; 6%). Against the RPA at the same structures, 36 barriers of defects with H were on average 12% lower in r²SCAN, and 7 to 8% in HSE06 and DD-PBE0, while HISS's scattered by 12%. For 24 of bare vacancies, the root mean square difference was 5% in HSE06 and DD-PBE0, 10% in r²SCAN and 14% in HISS.", "lab_check": "We found no measured barrier or rate that is known to be this defect's, so these values are unchecked. Models of films' anneals and transistors' drift that were built on like calculations have missed their tests against measurements.", "cell": {"atoms": "In24 Ga48 O108", "side_Å": 13.04, "film's_density_g/cm³": 5.82}, "site": "cell 5, site 73 (In2Ga), an O that was chosen at random, apart from its cell's others", "charges": [{"charge": "0", "start": {"vacant_O_site_in_the_perfect_film,_which_isn't_the_chosen_one": {"its_metals_(and_how_many_O_each_has)": "Ga at 1.82 Å (5 O), Ga at 1.97 Å (5 O), In at 2.09 Å (5 O)", "Bader_charge_e": -1.32, "electron's_potential_energy_over_the_mean_at_O_eV": 0.57}, "hydrogen_is": "two H on metals", "hydrogen": [{"nearest_O_Å": 2.414, "its_metals": "Ga at 1.54 Å (3 O), Ga at 2.10 Å (5 O)", "other_H_Å": 5.173, "Bader_charge_e": -0.43}, {"nearest_O_Å": 2.132, "its_metals": "Ga at 1.54 Å (4 O), In at 2.12 Å (4 O)", "other_H_Å": 5.173, "Bader_charge_e": -0.42}]}, "search": "91 relaxations at neighbouring places, 64 NEBs and 76 saddles", "ionising": "It can give electrons to the conduction band, as it becomes one H on metal and a hydroxyl. In r²SCAN the lowest such way found has its top 1.40 eV over the start. That is only an upper bound, and has no rate, since the band lies well over its true edge at this k-point.", "hops": [{"hop": "H moves among the metals", "saddles_on_the_way": 3, "at_the_highest": "a rearrangement on the way", "H_moves_Å": [0.91, 2.45], "film's_change": {"furthest_move": "O by 1.95 Å", "move_over_0.5_Å": "3 O and 2 Ga", "bonds_broken": "2 In–O and 2 Ga–O", "bonds_made": "1 In–O and 4 Ga–O"}, "saddle": {"its_unstable_mode_moves_most": "O", "hydrogen": [{"nearest_O_Å": 2.379, "its_metals": "Ga at 1.54 Å (3 O)", "other_H_Å": 4.815, "Bader_charge_e": -0.4}, {"nearest_O_Å": 2.158, "its_metals": "Ga at 1.54 Å (4 O), In at 2.14 Å (4 O)", "other_H_Å": 4.815, "Bader_charge_e": -0.42}], "moving_O's_metals": "In at 2.06 Å (4 O), In at 2.14 Å (6 O)", "atoms_within_3.5_Å_of_the_moving_O_xyz": "O 0.00 0.00 0.00; In -1.62 0.58 1.14; In 0.74 -2.00 -0.13; H -0.82 1.70 -1.46; Ga -1.08 0.45 -2.31; Ga 1.24 0.39 2.27; O 1.32 -1.46 1.98; In 1.75 2.11 -0.55; O 2.24 -1.20 -1.36; H -1.25 -1.04 2.48; O 1.58 2.09 1.54; O -0.41 0.91 2.88; O -2.13 2.50 0.36; O -2.42 -0.91 -2.22; O 0.09 -0.39 -3.39; O -0.64 -3.31 0.73", "imaginary_wavenumber_cm⁻¹": 155}, "end": {"hydrogen_is": "two H on metals", "hydrogen": [{"nearest_O_Å": 2.442, "its_metals": "Ga at 1.54 Å (3 O)", "other_H_Å": 2.403, "Bader_charge_e": -0.42}, {"nearest_O_Å": 2.54, "its_metals": "In at 1.77 Å (4 O), In at 2.12 Å (5 O)", "other_H_Å": 2.403, "Bader_charge_e": -0.4}]}, "end_over_the_start_eV": {"r²SCAN": 0.27, "HSE06": 0.28, "DD-PBE0": 0.29, "HISS": 0.36, "HSE06, relaxed": 0.26}, "barrier_eV": {"r²SCAN": 0.47, "HSE06": 0.52, "DD-PBE0": 0.55, "HISS": 0.65, "HSE06, relaxed": 0.52}, "barrier's_range_across_methods": {"eV": 0.18, "percent_of_their_mean": 33}, "zero-point_change_eV": -0.03, "rates": {"100 °C": {"prefactor_THz": 15.0, "log10_of_the_rate_per_second": {"r²SCAN": 6.8, "HSE06": 6.1, "DD-PBE0": 5.8, "HISS": 4.4, "HSE06, relaxed": 6.2}, "range_in_decades": 2.4, "H's_rate_over_D's": 1.0}, "250 °C": {"prefactor_THz": 14.0, "log10_of_the_rate_per_second": {"r²SCAN": 8.6, "HSE06": 8.1, "DD-PBE0": 7.9, "HISS": 6.9, "HSE06, relaxed": 8.2}, "range_in_decades": 1.7, "H's_rate_over_D's": 1.0}, "400 °C": {"prefactor_THz": 13.0, "log10_of_the_rate_per_second": {"r²SCAN": 9.6, "HSE06": 9.2, "DD-PBE0": 9.0, "HISS": 8.2, "HSE06, relaxed": 9.3}, "range_in_decades": 1.3, "H's_rate_over_D's": 1.0}}}, {"hop": "from two H on metals to one H on metal and a hydroxyl", "saddles_on_the_way": 1, "H_moves_Å": [0.21, 0.93], "film's_change": {"furthest_move": "In by 0.85 Å", "move_over_0.5_Å": "1 In", "bonds_broken": "1 In–O and 1 Ga–O", "bonds_made": "2 In–O"}, "saddle": {"its_unstable_mode_moves_most": "H", "hydrogen": [{"nearest_O_Å": 2.369, "its_metals": "Ga at 1.54 Å (3 O), Ga at 2.06 Å (5 O)", "other_H_Å": 5.178, "Bader_charge_e": -0.43}, {"nearest_O_Å": 1.304, "next_O_Å": 2.59, "between_those_O_Å": 2.91, "nearest_O's_metals": "Ga at 1.83 Å (4 O), In at 2.13 Å (6 O)", "its_metals": "Ga at 1.75 Å (3 O)", "other_H_Å": 5.178, "Bader_charge_e": 0.07}], "atoms_within_3.5_Å_of_the_moving_H_xyz": "H 0.00 0.00 0.00; O 0.47 1.18 0.29; Ga -0.29 -1.71 -0.25; Ga 2.21 1.01 -0.28; In -1.16 0.88 -2.00; O 2.36 -0.81 -0.70; In -0.19 1.45 2.29; O 0.67 0.39 -2.89; O -1.72 -2.35 0.74; O -2.74 1.27 -0.68; O -2.28 -1.13 -1.81; O -1.44 -0.15 2.77; O 0.96 -2.85 0.91; O 0.33 -2.66 -1.78; Ga 2.59 -2.02 0.74", "imaginary_wavenumber_cm⁻¹": 1079}, "end": {"hydrogen_is": "one H on metal and a hydroxyl", "hydrogen": [{"nearest_O_Å": 2.34, "its_metals": "Ga at 1.54 Å (3 O), Ga at 2.02 Å (5 O)", "other_H_Å": 5.182, "Bader_charge_e": -0.43}, {"nearest_O_Å": 1.011, "next_O_Å": 2.66, "between_those_O_Å": 2.9, "nearest_O's_metals": "Ga at 1.86 Å (4 O), In at 2.16 Å (6 O)", "other_H_Å": 5.182, "Bader_charge_e": 0.46}], "trapped_electrons": {"of_the_highest_filled_level": "Ga with 3 O has 23% (and gains 0.76 e), In with 5 O has 6% (and gains 0.18 e)", "closest_of_those_metals": "Ga–In at 3.07 Å, against 3.71 in the perfect film"}}, "end_over_the_start_eV": {"r²SCAN": 0.45, "HSE06": 0.49, "DD-PBE0": 0.56, "HISS": 0.8, "HSE06, relaxed": 0.48}, "barrier_eV": {"r²SCAN": 0.66, "HSE06": 0.75, "DD-PBE0": 0.81, "HISS": 1.01, "HSE06, relaxed": 0.75}, "barrier's_range_across_methods": {"eV": 0.35, "percent_of_their_mean": 44}, "zero-point_change_eV": -0.12, "rates": {"100 °C": {"prefactor_THz": 1500.0, "log10_of_the_rate_per_second": {"r²SCAN": 6.2, "HSE06": 5.0, "DD-PBE0": 4.2, "HISS": 1.5, "HSE06, relaxed": 5.1}, "range_in_decades": 4.7, "H's_rate_over_D's": 2.9}, "250 °C": {"prefactor_THz": 550.0, "log10_of_the_rate_per_second": {"r²SCAN": 8.4, "HSE06": 7.5, "DD-PBE0": 6.9, "HISS": 5.0, "HSE06, relaxed": 7.6}, "range_in_decades": 3.4, "H's_rate_over_D's": 2.1}, "400 °C": {"prefactor_THz": 350.0, "log10_of_the_rate_per_second": {"r²SCAN": 9.6, "HSE06": 8.9, "DD-PBE0": 8.5, "HISS": 7.0, "HSE06, relaxed": 9.0}, "range_in_decades": 2.6, "H's_rate_over_D's": 1.8}}}, {"hop": "from two H on metals to H₂", "saddles_on_the_way": 3, "H_moves_Å": [4.16, 3.8], "film's_change": {"furthest_move": "O by 1.26 Å", "move_over_0.5_Å": "3 O, 1 Ga and 1 In", "bonds_broken": "1 In–O and 2 Ga–O", "bonds_made": "1 In–O and 3 Ga–O"}, "saddle": {"its_unstable_mode_moves_most": "H", "hydrogen": [{"nearest_O_Å": 2.318, "its_metals": "Ga at 1.75 Å (3 O), In at 2.00 Å (5 O)", "other_H_Å": 1.075, "Bader_charge_e": -0.16}, {"nearest_O_Å": 2.379, "its_metals": "In at 1.84 Å (5 O)", "other_H_Å": 1.075, "Bader_charge_e": -0.29}], "atoms_within_3.5_Å_of_the_moving_H_xyz": "H 0.00 0.00 0.00; H 0.17 -0.97 0.43; Ga -0.13 0.88 -1.51; In -0.55 1.11 1.58; O 1.83 0.79 1.18; O -1.51 -0.48 -1.72; In 1.95 -1.42 0.58; O -1.99 -1.09 1.43; O 1.12 0.17 -2.63; O 1.06 -2.31 -1.52; Ga -0.53 -1.84 -2.44; O -0.85 3.09 0.96; O -2.87 1.79 -0.40; O -1.39 2.11 -2.37", "imaginary_wavenumber_cm⁻¹": 955}, "end": {"hydrogen_is": "H₂", "hydrogen": [{"nearest_O_Å": 2.027, "other_H_Å": 0.741, "Bader_charge_e": 0.01}, {"nearest_O_Å": 2.222, "other_H_Å": 0.741, "Bader_charge_e": -0.03}], "trapped_electrons": {"of_the_highest_filled_level": "Ga with 3 O has 24% (and gains 0.74 e), In with 4 O has 14% (and gains 0.43 e)", "closest_of_those_metals": "Ga–In at 2.79 Å, against 3.39 in the perfect film"}}, "end_over_the_start_eV": {"r²SCAN": 1.0, "HSE06": 1.11, "DD-PBE0": 1.18, "HISS": 1.47, "HSE06, relaxed": 1.1}, "barrier_eV": {"r²SCAN": 2.18, "HSE06": 2.33, "DD-PBE0": 2.41, "HISS": 2.68, "HSE06, relaxed": 2.33}, "barrier's_range_across_methods": {"eV": 0.5, "percent_of_their_mean": 21}, "zero-point_change_eV": -0.13, "rates": {"100 °C": {"prefactor_THz": 13000.0, "log10_of_the_rate_per_second": {"r²SCAN": -13.3, "HSE06": -15.4, "DD-PBE0": -16.5, "HISS": -20.1, "HSE06, relaxed": -15.4}, "range_in_decades": 6.8, "H's_rate_over_D's": 3.5}, "250 °C": {"prefactor_THz": 4500.0, "log10_of_the_rate_per_second": {"r²SCAN": -5.3, "HSE06": -6.8, "DD-PBE0": -7.6, "HISS": -10.2, "HSE06, relaxed": -6.8}, "range_in_decades": 4.9, "H's_rate_over_D's": 2.3}, "400 °C": {"prefactor_THz": 2800.0, "log10_of_the_rate_per_second": {"r²SCAN": -0.8, "HSE06": -2.0, "DD-PBE0": -2.6, "HISS": -4.6, "HSE06, relaxed": -2.0}, "range_in_decades": 3.8, "H's_rate_over_D's": 1.9}}, "notes": ["Its prefactor is unusually large, as the modes are much softer at the saddle. The harmonic rate may be too high, or another of its saddles may limit it."]}]}], "note_on_the_runs": "A run of rough relaxations has up to four, with the time of all and the steps of the longest.", "run_times": ["rough r²SCAN relaxations of a search, in our DFT code, 24 runs (181 atoms): 618 to 2,060 s each on 4 vCPUs (AMD EPYC, Intel Xeon).", "rough r²SCAN bands, with their saddles and descents, in our DFT code, 17 runs (181 atoms): 120 to 4,671 s each on 8 vCPUs (AMD EPYC, Intel Xeon).", "rough r²SCAN bands, with their saddles and descents, in our DFT code, 31 runs (181 atoms): 242 to 7,782 s each on 4 vCPUs (AMD EPYC, Intel Xeon).", "rough r²SCAN bands, with their saddles and descents, in our DFT code, 16 runs (181 atoms): 16 to 99 s each on one H100.", "r²SCAN saddle search and single point, in our DFT code, 4 runs (181 atoms): 302 to 472 s each on 8 vCPUs (AMD EPYC 9755).", "single points in HSE06, DD-PBE0, HISS, with the search for lower states, in our DFT code, 6 runs (181 atoms): 42 to 129 s each on one H100.", "HSE06 saddle search and single point, in our DFT code, 3 runs (181 atoms): 31 to 40 s each on one H100.", "r²SCAN relaxation and single point, in our DFT code, 3 runs (181 atoms): 277 to 430 s each on 8 vCPUs (AMD EPYC 9755).", "HSE06 relaxation and single point, in our DFT code, 3 runs (181 atoms): 23 to 26 s each on one H100.", "the whole cell's rough r²SCAN force constants, by finite differences, in our DFT code, 6 runs (181 atoms): 201 to 276 s each on one H100.", "single points in r²SCAN, HSE06, DD-PBE0, HISS, with the search for lower states, in our DFT code, 3 runs (181 atoms): 46 to 55 s each on one H100."]}